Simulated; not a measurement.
{"series": "Ordered monolayers: R = butyl; Ge(111), with one H on each top Ge atom; 3.61 molecules per nm²", "what_changes": "the head", "about": "These values are gathered from the members' own records, and the series may have further members that aren't given here. A pair of members is compared in the methods that have both. The methods disagree on it if two put it in opposite orders, each by more than any stated margin, and it's otherwise too close to tell if one is within that margin. Signs are counted likewise. A percentage is null where the mean size is within the margin. Agreement between methods doesn't show that they're right.", "quantities": [{"quantity": "the energy of the equation, per molecule, in eV", "methods_and_checks": ["Plane-wave PAW DFT in VASP 6.6.1, at 0 K with no vibrations. rev-vdW-DF2 relaxed the structures, and r²SCAN+rVV10, optB88-vdW and BEEF-vdW are single points on those. These calculations missed our marks against measured monolayers, as their changes of work function are off by 69 to 87%, mostly too negative, and their energies are unchecked. A second, harder search of 55 random layers found a packing over 0.1 eV lower for 3 of them, by up to 0.3 eV (16%). It moved their changes of work function, which depend strongly on the packing, by about 0.14 eV (12%) on average, and by up to 1.6 eV."], "members": [{"member": "Ge–H* + R–CH=CH₂ → Ge–CH₂CH₂R*", "rev-vdW-DF2": -1.58, "r²SCAN+rVV10": -1.69, "optB88-vdW": -1.73, "BEEF-vdW": -1.33}, {"member": "Ge–H* + R–C≡CH → Ge–CH=CHR*", "rev-vdW-DF2": -2.15, "r²SCAN+rVV10": -2.26, "optB88-vdW": -2.29, "BEEF-vdW": -1.94}], "agreement": {"margin": 0.1, "all methods": {"on_each_member's_sign": {"agree": 2, "disagree": 0}, "on_each_pair's_order": {"agree": 1, "disagree": 0}}, "r²SCAN+rVV10 against rev-vdW-DF2": {"on_each_member's_sign": {"agree": 2, "disagree": 0}, "on_each_pair's_order": {"agree": 1, "disagree": 0}, "mean_difference": -0.11, "mean_absolute_difference_as_percent_of_the_mean_size": 5.9, "mean_absolute_difference_in_changes_between_members_as_percent_of_their_mean_size": 0.0}, "optB88-vdW against rev-vdW-DF2": {"on_each_member's_sign": {"agree": 2, "disagree": 0}, "on_each_pair's_order": {"agree": 1, "disagree": 0}, "mean_difference": -0.145, "mean_absolute_difference_as_percent_of_the_mean_size": 7.8, "mean_absolute_difference_in_changes_between_members_as_percent_of_their_mean_size": 1.8}, "BEEF-vdW against rev-vdW-DF2": {"on_each_member's_sign": {"agree": 2, "disagree": 0}, "on_each_pair's_order": {"agree": 1, "disagree": 0}, "mean_difference": 0.23, "mean_absolute_difference_as_percent_of_the_mean_size": 12.3, "mean_absolute_difference_in_changes_between_members_as_percent_of_their_mean_size": 7.0}}}, {"quantity": "the change of work function, in eV", "methods_and_checks": ["Plane-wave PAW DFT in VASP 6.6.1, at 0 K with no vibrations. rev-vdW-DF2 relaxed the structures, and r²SCAN+rVV10, optB88-vdW and BEEF-vdW are single points on those. These calculations missed our marks against measured monolayers, as their changes of work function are off by 69 to 87%, mostly too negative, and their energies are unchecked. A second, harder search of 55 random layers found a packing over 0.1 eV lower for 3 of them, by up to 0.3 eV (16%). It moved their changes of work function, which depend strongly on the packing, by about 0.14 eV (12%) on average, and by up to 1.6 eV."], "members": [{"member": "Ge–H* + R–CH=CH₂ → Ge–CH₂CH₂R*", "rev-vdW-DF2": -0.7, "r²SCAN+rVV10": -0.7, "optB88-vdW": -0.71, "BEEF-vdW": -0.71}, {"member": "Ge–H* + R–C≡CH → Ge–CH=CHR*", "rev-vdW-DF2": -0.85, "r²SCAN+rVV10": -0.86, "optB88-vdW": -0.85, "BEEF-vdW": -0.86}], "agreement": {"margin": 0.3, "all methods": {"on_each_member's_sign": {"agree": 2, "disagree": 0}, "on_each_pair's_order": {"agree": 0, "disagree": 0, "too_close_to_tell": 1}}, "r²SCAN+rVV10 against rev-vdW-DF2": {"on_each_member's_sign": {"agree": 2, "disagree": 0}, "on_each_pair's_order": {"agree": 0, "disagree": 0, "too_close_to_tell": 1}, "mean_difference": -0.005, "mean_absolute_difference_as_percent_of_the_mean_size": 0.6, "mean_absolute_difference_in_changes_between_members_as_percent_of_their_mean_size": null}, "optB88-vdW against rev-vdW-DF2": {"on_each_member's_sign": {"agree": 2, "disagree": 0}, "on_each_pair's_order": {"agree": 0, "disagree": 0, "too_close_to_tell": 1}, "mean_difference": -0.005, "mean_absolute_difference_as_percent_of_the_mean_size": 0.6, "mean_absolute_difference_in_changes_between_members_as_percent_of_their_mean_size": null}, "BEEF-vdW against rev-vdW-DF2": {"on_each_member's_sign": {"agree": 2, "disagree": 0}, "on_each_pair's_order": {"agree": 0, "disagree": 0, "too_close_to_tell": 1}, "mean_difference": -0.01, "mean_absolute_difference_as_percent_of_the_mean_size": 1.3, "mean_absolute_difference_in_changes_between_members_as_percent_of_their_mean_size": null}}}]}